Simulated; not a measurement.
{"property": "nucleation of a metal on a surface: a small cluster, flat against heaped", "metal": "Re", "atoms": 3, "substrate": "monolayer h-BN", "series": ["Re clusters on monolayer h-BN, by the number of atoms", "Clusters of 3 atoms on monolayer h-BN, by the metal", "Clusters of 3 Re atoms, by the substrate"], "slab": "It's one free-standing layer. Its cell has 50 atoms.", "method": "Plane-wave PAW DFT, with a dipole correction, a 2×2 k-mesh and 0.03 eV of Gaussian smearing, from which the energies are extrapolated to none. r²SCAN+rVV10 (cutoff 510 eV) chose the structures. PBEsol (510 eV) and rev-vdW-DF2 (510 eV) relaxed those again wherever they give a value, with no wider search. Each of these has its own lattice constant. In the DFT code each final energy had a search for lower electronic states with collinear spins, which doesn't try every magnetic order. There is no spin–orbit, zero-point or thermal term, and no vibrations were calculated. The free atom is in each method's lowest state, which needn't be the real atom's.", "search": "The learned potentials PET-MAD-S v1.6.0 and PET-OMat-S v1.0.0 (with D3) and a third one relaxed 370 random, grown and altered starts, and any that split or came within 4.3 Å of its periodic image was dropped. r²SCAN+rVV10 at 450 eV on a 1×1 k-mesh shifted off Γ began to relax 20 of their low structures, and went on with 8, of which 3 had the full settings. A potential also chose some of the relaxations' steps, but every structure here ends on DFT's own forces (at most 0.06 eV/Å, or 0.08 in the other relaxed methods).", "definitions": "A cluster is heaped if an atom sits on top of others, or stands over 1.2 Å above one and clearly further from the slab, so an upright one counts. Any other is called flat, and can be tilted, puckered or even three-dimensional. Either may be a saddle. One under which a bond of the slab has parted counts apart, as reacted. Reactions, alloying and defects weren't searched for. But for their difference, the energies are of the lower of flat and heaped, and a positive binding is a gain.", "known_errors": "This method missed our own marks against measurements. In r²SCAN+rVV10, dimers' binding on metals had a median error of 47% (0.09 eV; always guessing the measured median gives 34%), too strong in 6 of 14, with the right sign in 10 of 11 changes over 0.1 eV. Lone atoms' binding, nearly all on metals, had a median error of 26% (0.53 eV; always guessing the measured median gives 15%), too strong in 21 of 26, with the right sign in 48 of 62 changes over 0.1 eV. Whether the flat cluster of six is the lower gave the observed wetting in 50 of 59 pairs, and wrongly said 'wets' in 9 and 'does not wet' in 0, while guessing that metals alone are wetted gets 50. No nitride, silica or passivated face was among these. A search of twice the effort from another seed, on 25 random pairs of this sort, ended over 0.1 eV lower for 8 of 129 structures and as much higher for 1 (by at most 1.2 eV, or 11% of that one's binding against free atoms). It found 6 forms that the first hadn't, and missed 3. With a denser mesh (and a metal one layer thicker) or a wider sheet, the binding per atom of 12 clusters of four against free atoms moved by at most 0.09 eV (2%). Heaped less flat moved by at most 0.11 eV (10% of its mean size), but for one case whose new search missed the lowest heap, by 2.0 eV.", "note": "Its flat form's atoms differ in height by 1.1 Å, so that form isn't a level layer.", "energies_eV": {"heaped less flat, for the whole cluster (positive if flat is lower)": {"r²SCAN+rVV10": -0.49, "PBEsol": -0.37, "rev-vdW-DF2": -0.51}, "binding per atom, against lone adatoms": {"r²SCAN+rVV10": 2.51, "PBEsol": 3.49, "rev-vdW-DF2": 2.95}, "binding of the last atom, against a lone adatom": {"r²SCAN+rVV10": 3.86, "PBEsol": 4.89, "rev-vdW-DF2": 4.35}, "energy per atom over the bulk metal": {"r²SCAN+rVV10": 5.23, "PBEsol": 5.2, "rev-vdW-DF2": 4.94}, "binding per atom, against free atoms": {"r²SCAN+rVV10": 2.73, "PBEsol": 3.59, "rev-vdW-DF2": 3.14}}, "agreement_on_the_sign": {"heaped less flat, for the whole cluster (positive if flat is lower)": "all 3 methods agree", "binding per atom, against lone adatoms": "all 3 methods agree"}, "changes_of_form": ["Of the flat structures that r²SCAN+rVV10 followed, 3 became heaped. So the one that is given may be barely stable, or a saddle."], "structures_in_r²SCAN+rVV10": {"surface_cell_ang": [[12.5, 0.0], [6.25, 10.82]], "flat": {"shape": "planar", "raised_atoms": 0, "distances_between_neighbours_ang": [2.2, 2.2, 2.76], "each_atom's_nearest_in_the_slab_ang": ["N 2.24, B 2.31, B 2.45", "N 2.24, B 2.31, B 2.45", "B 3.28"], "heights_over_the_clean_slab's_highest_atom_but_H_ang": [1.92, 1.93, 2.99], "largest_move_of_a_slab_atom_but_H_ang": 0.39, "bader_charge_e": 0.43, "atoms'_Hirshfeld_moments_muB": [0.8, 0.8, -0.7], "moment_of_the_cell_muB": 1.0, "highest_filled_and_lowest_empty_level_on_the_mesh_from_the_vacuum_eV": [-4.1, -3.32], "binding_within_the_cluster_lifted_off_and_frozen_eV": 6.55, "binding_of_that_frozen_cluster_to_the_slab_eV": 1.15, "distance_to_its_periodic_image_ang": 9.7, "atoms_from_its_middle_ang": ["Re -0.30 -1.42 -0.36", "Re 1.08 0.97 -0.35", "Re -0.78 0.45 0.71"], "nearest_slab_atoms_ang": ["N -0.53 -1.14 -2.57", "N 0.73 1.04 -2.56", "B -1.77 -1.81 -2.09", "B 0.69 2.45 -2.08", "B 0.75 -1.85 -2.52", "B 1.99 0.29 -2.52", "B -0.54 0.32 -2.56", "N -1.76 -3.29 -2.03", "N 0.72 -3.29 -2.33", "N 3.22 1.03 -2.32", "N 1.97 3.18 -2.03", "B -0.53 -4.02 -2.18", "B 3.22 2.48 -2.18", "N 2.00 -1.15 -2.67", "N -3.04 -1.12 -2.26", "N -0.55 3.20 -2.25"]}, "heaped": {"shape": "planar", "raised_atoms": 2, "distances_between_neighbours_ang": [2.17, 2.22, 2.67], "each_atom's_nearest_in_the_slab_ang": ["B 3.75", "B 4.14", "B 2.27, N 2.30, N 2.36, B 2.48, B 2.54, N 2.57"], "heights_over_the_clean_slab's_highest_atom_but_H_ang": [3.78, 4.12, 1.93], "largest_move_of_a_slab_atom_but_H_ang": 0.12, "bader_charge_e": 0.17, "atoms'_Hirshfeld_moments_muB": [0.4, -2.2, 0.7], "moment_of_the_cell_muB": -1.0, "highest_filled_and_lowest_empty_level_on_the_mesh_from_the_vacuum_eV": [-4.02, -2.82], "binding_within_the_cluster_lifted_off_and_frozen_eV": 6.64, "binding_of_that_frozen_cluster_to_the_slab_eV": 1.55, "distance_to_its_periodic_image_ang": 10.4, "atoms_from_its_middle_ang": ["Re 1.02 0.25 0.50", "Re -1.12 0.33 0.84", "Re 0.10 -0.58 -1.35"], "nearest_slab_atoms_ang": ["B 1.22 -0.01 -3.23", "N -0.07 0.69 -3.27", "N 1.17 -1.47 -3.25", "B -1.35 -0.02 -3.28", "B -0.07 -2.22 -3.27", "N -1.32 -1.47 -3.29", "B -0.07 2.15 -3.23", "N 2.46 0.71 -3.39"]}}, "lone_adatom": {"binding_against_the_free_atom_eV": {"r²SCAN+rVV10": 0.22, "PBEsol": 0.1, "rev-vdW-DF2": 0.19}, "in_r²SCAN+rVV10": {"each_atom's_nearest_in_the_slab_ang": ["B 3.53"], "heights_over_the_clean_slab's_highest_atom_but_H_ang": [3.24], "largest_move_of_a_slab_atom_but_H_ang": 0.03, "bader_charge_e": 0.03, "atoms'_Hirshfeld_moments_muB": [4.9], "moment_of_the_cell_muB": 5.0, "highest_filled_and_lowest_empty_level_on_the_mesh_from_the_vacuum_eV": [-4.74, -2.85]}}, "free_atom's_unpaired_electrons": {"r²SCAN+rVV10": 5.0, "PBEsol": 5.0, "rev-vdW-DF2": 5.0, "HSE06+D3(BJ)": 5.0}, "bulk_metal_cohesive_energy_eV": {"r²SCAN+rVV10": 7.96, "PBEsol": 8.79, "rev-vdW-DF2": 8.08}, "clean_slab_in_r²SCAN+rVV10": {"band_edges_from_the_vacuum_on_a_3x3_mesh_through_Gamma_eV": [-6.04, -0.84]}, "other_runs": "Those of the lone adatom, the clean slab and the other references are in this pair's record of two atoms, and each smaller cluster's in its own.", "run_times": ["relaxations with a learned potential, and not DFT, 4 runs (53 atoms): 1 to 17 s each on one shared H100.", "search for a cluster's structures on the learned potential PET-MAD-S v1.6.0 (53 atoms): 387 s on 8 vCPUs (AMD EPYC).", "search for a cluster's structures on the learned potential PET-OMat-S v1.0.0 (53 atoms): 363 s on 8 vCPUs (AMD EPYC).", "r²SCAN+rVV10 points of a first look at a cluster, in the DFT code, 7 runs (53 atoms): 111 to 293 s each on 8 vCPUs (AMD EPYC, Intel Xeon).", "r²SCAN+rVV10 points of a first look at a cluster (first steps chosen on PET-MAD-S v1.6.0, corrected to them), in the DFT code, 7 runs (53 atoms): 106 to 299 s each on 8 vCPUs (AMD EPYC, AMD EPYC 9755, Intel Xeon).", "r²SCAN+rVV10 points of a first look at a cluster (first steps chosen on PET-OMat-S v1.0.0, corrected to them), in the DFT code, 6 runs (53 atoms): 128 to 320 s each on 8 vCPUs (AMD EPYC, Intel Xeon).", "r²SCAN+rVV10 points that relax a cluster (first steps chosen on PET-OMat-S v1.0.0, corrected to them), in the DFT code (53 atoms): 246 s on 8 vCPUs (AMD EPYC).", "r²SCAN+rVV10 points that relax a cluster, in the DFT code, 3 runs (53 atoms): 55 to 247 s each on 8 vCPUs (AMD EPYC, Intel Xeon).", "r²SCAN+rVV10 points that relax a cluster (first steps chosen on PET-MAD-S v1.6.0, corrected to them), in the DFT code, 4 runs (53 atoms): 157 to 437 s each on 8 vCPUs (AMD EPYC, Intel Xeon).", "r²SCAN+rVV10 points that relax a cluster, with the search for lower states, in the DFT code, 3 runs (53 atoms): 136 to 541 s each on 16 vCPUs (AMD EPYC, Intel Xeon).", "PBEsol points that relax a cluster, with the search for lower states, in the DFT code, 2 runs (53 atoms): 105 to 167 s each on 16 vCPUs (AMD EPYC).", "rev-vdW-DF2 points that relax a cluster, with the search for lower states, in the DFT code, 2 runs (53 atoms): 404 to 930 s each on 16 vCPUs (Intel Xeon).", "r²SCAN+rVV10 single points of a cluster lifted off its slab, with the search for lower states, in the DFT code, 2 runs (3 atoms): 422 to 480 s each on 8 vCPUs (AMD EPYC, Intel Xeon)."]}